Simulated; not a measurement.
{"material": "P6₃mc CdS(10-10) on P2₁/c SrNb₂O₆(101)", "family": "junctions of semiconductors and insulators", "design": {"substrate": "SrNb2O6", "film": "CdS", "fit": 1}, "method": "One abrupt interface between two stoichiometric slabs in vacuum, at 0 K, with the film strained to the substrate. Indices are on the axes of each space group's standard setting. Each crystal was relaxed beforehand in r²SCAN+rVV10 in VASP. The learned potential PET-MAD ranked its faces and endings, and with D3 chose the arrangement, and but for magnetic metals and some other magnets set the film's thinning and inner displacements and each slab's far face, which DFT holds as they are. r²SCAN+rVV10 in our DFT code (PAW, 480 eV, dipole correction) relaxed up to 6 Å on each side of the interface, and the same atoms of each slab alone, for up to three pairs of endings. The values are those of the pair with the highest work of separation less the cost of its two cuts, which is the potential's less what the bare slabs gain in DFT. Band edges are those of the unstrained bulk crystals in HSE06, plus any spin–orbit shift from r²SCAN in VASP, lined up by the atoms' potentials in each slab's middle, and followed to the interface along any field there.", "check_against_measurements": {"summary": "The valence offsets were compared with published measurements on 103 pairs, whatever face was measured, and the conduction offsets on 40, many of them derived from measured gaps. They were 0.91 and 0.93 eV off (root mean square). Half of the valence offsets were within 0.38 eV, but 19 missed by over 1 eV, and the worst by 3.9 eV. Sorted afterwards, those with a face that is said to be made neutral by a partly filled plane, or with a warning of a field, did no better than predicting no change, and those with a gap of over 6 eV were about 1.2 eV off. The work and the dipole are unchecked. About a fifth of the library was added after this comparison: most of its magnets, ordered alloys and semimetals, every crystal of over 24 atoms, and those with Pr, Nd or a noble gas.", "properties": {"valence offset": {"bar": "missed, with a mean error in a change of 0.92 eV, against a bar of 0.35 and 1.76 for predicting no change", "least_change_taken_as_resolved": "0.95 eV"}, "conduction offset": {"bar": "missed, with a mean error in a change of 0.70 eV, against a bar of 0.35 and 1.42 for predicting no change", "least_change_taken_as_resolved": "0.95 eV"}}}, "warnings": ["Only those faces of SrNb₂O₆ that have small cells were tried, so it may have one of lower energy.", "Nothing tests how far the two crystals would react in time, or whether this interface could be grown. Other faces, endings or oxygen contents can give very different values."], "caution": "Some of these results are doubtful; see the notes after them.", "substrate": {"formula": "SrNb2O6", "space_group": "P2_1/c", "lattice_lengths_A": [7.688, 5.586, 11.003], "face": "(101)", "cells_in_the_ending": 1, "outer_planes_before_relaxing": "O, O₂ at 0.6 Å, Nb₂O₂ at 1.0 Å, SrO at 1.5 Å (the cut goes through a plane of O₂, and leaves it partly filled, with O)", "on_the_relaxed_bare_face": "each element's outermost atom lies at a depth of 0.0 Å for O, 1.4 Å for Sr and 1.5 Å for Nb", "hse06_gap_eV": 4.51, "r2scan_rvv10_gap_without_spin_orbit_coupling_eV": 3.51, "spin_orbit_coupling_included": true, "bare_ionisation_energy_eV": 8.46, "bare_electron_affinity_eV": 3.95}, "film": {"formula": "CdS", "space_group": "P6_3mc", "lattice_lengths_A": [4.149, 4.149, 6.761], "face": "(10-10)", "cells_in_the_ending": 1, "outer_planes_before_relaxing": "CdS, CdS at 1.2 Å", "on_the_relaxed_bare_face": "each element's outermost atom lies at a depth of 0.0 Å for S and 0.6 Å for Cd", "note": "The lattice lengths are the unstrained crystal's, and the bare levels the strained film's.", "hse06_gap_eV": 2.19, "r2scan_rvv10_gap_without_spin_orbit_coupling_eV": 1.59, "spin_orbit_coupling_included": true, "bare_ionisation_energy_eV": 6.67, "bare_electron_affinity_eV": 4.48}, "fit": "5 cells of CdS(10-10) on 2 of SrNb₂O₆(101), with [2-423] along [010], in 150.4 Å² and 336 atoms; the film is strained by +4.4% and +2.7% in the plane and −3.8% along its normal", "values": {"valence_offset_eV": 1.9, "conduction_offset_eV": -0.42, "work_of_separation_J_per_m2": 0.62, "shortest_distance_across_A": 2.26, "interface_dipole_eV": 0.11, "alignment": "straddling (type I), with the lower conduction edge in CdS and the higher valence edge in CdS"}, "standard_errors": {}, "definitions": {"valence_offset_eV": "The film's valence edge less the substrate's.", "conduction_offset_eV": "The film's conduction edge less the substrate's.", "work_of_separation_J_per_m2": "The energy to part the interface into two relaxed slabs, with the film still strained.", "shortest_distance_across_A": "The shortest distance between an atom of the substrate and one of the film.", "interface_dipole_eV": "How far joining raises the film's levels against the substrate's, from where a common vacuum level puts them."}, "search": ["the learned potential PET-MAD, with D3's dispersion, relaxed 32 placings, and has a work of separation of 0.58 J/m² for this one", "SrNb₂O₆ ends, before relaxing and in one cell of its face, in O, O₂ at 0.6 Å, Nb₂O₂ at 1.0 Å, SrO at 1.5 Å (the cut goes through a plane of O₂, and leaves it partly filled, with O)", "CdS ends, before relaxing and in one cell of its face, in CdS, CdS at 1.2 Å"], "other_endings": [], "bonding": "shortest distance across 2.26 Å (Cd–O, the film's atom first); contacts within 1.17 times their covalent radii and 0.7 Å of both atoms' shortest: Cd–O 4.0 per nm² at 2.26–2.40 Å, S–Nb 1.3 per nm² at 2.63–2.76 Å, S–Sr 1.3 per nm² at 2.94–3.34 Å", "structure": {"cell_A": [[-11.173, 0.0, 0.0], [-5.586, -13.462, 0.0], [0.0, 0.0, 51.84]], "symbols": "O O O O Nb O Nb Sr O O Sr Nb O Nb O O O O O O O O Nb O Nb Sr O O Sr Nb O Nb O O O O O O O O Nb O Nb Sr O O Sr Nb O Nb O O O O O O O O Nb O Nb Sr O O Sr Nb O Nb O O O O O O O O Nb O Nb Sr O O Sr Nb O Nb O O O O O O O O Nb O Nb Sr O O Sr Nb O Nb O O O O O O O O Nb O Nb Sr O O Sr Nb O Nb O O O O O O O O Nb O Nb Sr O O Sr Nb O Nb O O O O O O O O Nb O Nb Sr O O Sr Nb O Nb O O O O O O O O Nb O Nb Sr O O Sr Nb O Nb O O O O O O O O Nb O Nb Sr O O Sr Nb O Nb O O O O O O O O Nb O Nb Sr O O Sr Nb O Nb O O O O Cd S Cd S Cd S Cd S Cd S Cd S Cd S Cd S Cd S Cd S Cd S Cd S Cd S Cd S Cd S Cd S Cd S Cd S Cd S Cd S Cd S Cd S Cd S Cd S Cd S Cd S Cd S Cd S Cd S Cd S Cd S Cd S Cd S Cd S Cd S Cd S Cd S Cd S Cd S Cd S Cd S Cd S Cd S Cd S Cd S Cd S Cd S Cd S Cd S Cd S Cd S Cd S Cd S Cd S Cd S Cd S Cd S Cd S Cd S Cd S", "substrate_atoms": 216, "positions_from_the_learned_potential_A": [[-8.14, -13.01, 6.54], [-6.52, -6.55, 6.96], [-10.51, -9.36, 7.38], [-7.48, -2.53, 7.48], [-8.56, -12.14, 7.98], [-9.42, -4.65, 7.57], [-11.01, -5.65, 8.04], [-8.36, -8.18, 7.96], [-7.51, -10.55, 8.03], [-10.48, -12.01, 8.22], [-5.9, -0.94, 8.47], [-8.27, -3.52, 8.7], [-6.51, -4.55, 9.05], [-5.62, -10.21, 8.77], [-10.22, -6.94, 9.1], [-8.04, -13.33, 9.29], [-9.66, -2.38, 9.4], [-6.69, -8.67, 9.71], [-9.87, -9.54, 9.97], [-7.22, -2.29, 10.2], [-8.7, -4.83, 10.49], [-6.36, -11.36, 10.59], [-10.94, -7.86, 10.88], [-10.39, -0.23, 10.81], [-8.59, -1.17, 10.91], [-11.0, -3.74, 11.24], [-6.33, -6.3, 11.33], [-9.1, -7.45, 11.52], [-8.13, -9.86, 11.69], [-5.78, -12.49, 11.92], [-7.6, -0.01, 12.01], [-8.23, -5.81, 11.99], [-9.18, -2.34, 12.25], [-5.77, -8.91, 12.36], [-9.95, -11.42, 12.62], [-7.16, -4.21, 12.94], [-9.6, -4.99, 13.05], [-6.81, -11.25, 13.37], [-10.99, -0.3, 13.63], [-7.58, -6.87, 13.74], [-8.53, -3.35, 13.97], [-9.16, -9.19, 14.0], [-10.98, -10.14, 14.04], [-8.58, -12.79, 14.32], [-7.62, -1.78, 14.5], [-10.42, -2.91, 14.63], [-5.78, -5.36, 14.81], [-8.19, -8.01, 15.1], [-6.37, -8.96, 15.13], [-5.74, -1.34, 15.16], [-10.38, -11.28, 15.39], [-8.19, -4.39, 15.5], [-9.61, -6.9, 15.76], [-6.81, -13.16, 16.09], [-9.95, -0.47, 16.19], [-7.15, -6.73, 16.51], [-8.56, -9.24, 16.77], [-6.38, -2.35, 16.88], [-11.02, -12.3, 17.12], [-10.39, -4.67, 17.14], [-8.57, -5.63, 17.18], [-10.97, -8.27, 17.47], [-6.34, -10.72, 17.64], [-9.13, -11.86, 17.77], [-8.18, -0.84, 17.95], [-5.78, -3.49, 18.24], [-7.6, -4.44, 18.27], [-8.23, -10.28, 18.3], [-9.18, -6.77, 18.53], [-5.77, -13.33, 18.64], [-9.95, -2.39, 18.9], [-7.16, -8.64, 19.23], [-9.6, -9.42, 19.33], [-6.81, -2.22, 19.65], [-10.96, -4.7, 19.98], [-7.58, -11.3, 20.01], [-8.54, -7.84, 20.29], [-9.15, -0.2, 20.33], [-10.98, -1.13, 20.36], [-8.61, -3.75, 20.61], [-7.65, -6.21, 20.74], [-10.4, -7.29, 21.0], [-5.75, -9.94, 21.0], [-8.18, -12.46, 21.32], [-6.39, -13.38, 21.43], [-5.8, -5.83, 21.32], [-10.44, -2.23, 21.75], [-8.08, -8.85, 21.78], [-9.61, -11.35, 22.01], [-6.85, -4.2, 22.27], [-9.98, -4.82, 22.64], [-7.19, -11.31, 22.86], [-8.76, -0.29, 23.21], [-6.42, -6.69, 23.18], [-11.04, -3.28, 23.56], [-10.35, -9.05, 23.29], [-8.66, -10.22, 23.49], [-10.95, -12.8, 23.82], [-6.45, -1.89, 23.83], [-9.27, -2.88, 24.4], [-8.12, -5.14, 24.34], [-5.97, -8.17, 24.17], [-7.6, -9.02, 24.6], [-8.07, -1.25, 24.58], [-9.47, -11.13, 24.78], [-5.66, -4.53, 24.71], [-9.76, -6.81, 25.05], [-12.74, -13.36, 25.42], [-13.72, -13.01, 6.54], [-12.1, -6.55, 6.96], [-4.93, -9.36, 7.38], [-1.9, -2.53, 7.48], [-14.15, -12.14, 7.98], [-3.83, -4.65, 7.57], [-5.42, -5.65, 8.04], [-13.95, -8.18, 7.96], [-13.1, -10.55, 8.03], [-16.06, -12.01, 8.22], [-11.49, -0.94, 8.47], [-2.68, -3.52, 8.7], [-12.09, -4.55, 9.05], [-11.2, -10.21, 8.77], [-4.63, -6.94, 9.1], [-13.62, -13.33, 9.29], [-4.07, -2.38, 9.4], [-12.28, -8.67, 9.71], [-4.28, -9.54, 9.97], [-1.63, -2.29, 10.2], [-3.12, -4.83, 10.49], [-11.95, -11.36, 10.59], [-5.36, -7.86, 10.88], [-4.81, -0.23, 10.81], [-3.0, -1.17, 10.91], [-5.41, -3.74, 11.24], [-11.91, -6.3, 11.33], [-3.51, -7.45, 11.52], [-13.72, -9.86, 11.69], [-11.37, -12.49, 11.92], [-2.01, -0.01, 12.01], [-2.65, -5.81, 11.99], [-3.59, -2.34, 12.25], [-11.36, -8.91, 12.36], [-15.53, -11.42, 12.62], [-12.74, -4.21, 12.94], [-4.02, -4.99, 13.05], [-12.4, -11.25, 13.37], [-5.4, -0.3, 13.63], [-13.17, -6.87, 13.74], [-2.95, -3.35, 13.97], [-14.75, -9.19, 14.0], [-5.39, -10.14, 14.04], [-14.16, -12.79, 14.32], [-2.04, -1.78, 14.5], [-4.83, -2.91, 14.63], [-11.37, -5.36, 14.81], [-13.77, -8.01, 15.1], [-11.96, -8.96, 15.13], [-11.33, -1.34, 15.16], [-4.79, -11.28, 15.39], [-2.61, -4.39, 15.5], [-4.02, -6.9, 15.76], [-12.39, -13.16, 16.09], [-4.36, -0.47, 16.19], [-12.74, -6.73, 16.51], [-14.15, -9.24, 16.77], [-11.97, -2.35, 16.88], [-5.43, -12.3, 17.12], [-4.8, -4.67, 17.14], [-2.99, -5.63, 17.18], [-5.39, -8.27, 17.47], [-11.93, -10.72, 17.64], [-14.72, -11.86, 17.77], [-2.6, -0.84, 17.95], [-11.37, -3.49, 18.24], [-2.01, -4.44, 18.27], [-13.81, -10.28, 18.3], [-3.59, -6.77, 18.53], [-11.36, -13.33, 18.64], [-4.36, -2.39, 18.9], [-12.74, -8.64, 19.23], [-4.02, -9.42, 19.33], [-1.23, -2.22, 19.65], [-5.39, -4.78, 19.85], [-13.2, -11.32, 20.06], [-14.1, -7.8, 20.28], [-3.59, -0.14, 20.21], [-5.4, -1.12, 20.33], [-2.98, -3.8, 20.56], [-13.18, -6.22, 20.84], [-4.85, -7.42, 20.91], [-11.4, -9.82, 21.07], [-13.77, -12.45, 21.4], [-11.99, -13.46, 21.49], [-11.33, -5.7, 21.5], [-4.74, -2.29, 21.61], [-13.71, -8.82, 21.78], [-15.17, -11.41, 22.12], [-12.4, -4.1, 22.38], [-4.36, -4.98, 22.34], [-12.7, -11.21, 22.84], [-3.16, -0.34, 22.85], [-11.96, -6.67, 23.34], [-5.42, -3.48, 23.31], [-4.76, -9.23, 23.25], [-14.04, -10.05, 23.58], [-5.34, -12.55, 23.97], [-0.75, -1.48, 24.11], [-3.5, -3.04, 24.02], [-2.74, -5.42, 24.15], [-11.14, -7.89, 24.46], [-12.98, -8.85, 24.55], [-2.67, -1.4, 24.24], [-14.7, -11.09, 24.91], [-11.85, -4.06, 24.99], [-5.12, -7.73, 25.67], [-3.63, -0.54, 25.5], [-10.5, -1.49, 44.67], [-13.12, -11.36, 45.3], [-11.92, -13.3, 44.22], [-8.04, -1.86, 44.19], [-6.35, -13.31, 41.75], [-14.71, -9.89, 41.78], [-13.59, -11.92, 40.71], [-9.67, -0.45, 40.75], [-10.24, -1.15, 38.37], [-13.02, -11.22, 38.33], [-11.91, -13.27, 37.25], [-7.99, -1.8, 37.29], [-6.33, -13.27, 34.91], [-14.69, -9.88, 34.87], [-13.59, -11.92, 33.8], [-9.67, -0.45, 33.84], [-10.24, -1.15, 31.45], [-13.02, -11.22, 31.42], [-11.88, -13.23, 30.35], [-7.98, -1.74, 30.48], [-6.33, -13.33, 27.99], [-14.66, -9.93, 28.09], [-13.7, -11.96, 26.9], [-9.73, -0.57, 26.72], [-11.62, -9.56, 44.67], [-8.65, -5.98, 45.3], [-7.45, -7.91, 44.22], [-9.16, -9.93, 44.19], [-13.06, -7.92, 41.75], [-10.24, -4.51, 41.78], [-9.12, -6.54, 40.71], [-10.78, -8.53, 40.75], [-11.36, -9.23, 38.37], [-8.55, -5.84, 38.33], [-7.44, -7.88, 37.25], [-9.11, -9.88, 37.29], [-13.03, -7.88, 34.91], [-10.22, -4.49, 34.87], [-9.12, -6.54, 33.8], [-10.78, -8.53, 33.84], [-11.36, -9.23, 31.45], [-8.55, -5.84, 31.42], [-7.51, -7.96, 30.43], [-9.13, -9.93, 30.26], [-13.19, -7.87, 28.06], [-10.12, -4.54, 28.04], [-9.38, -6.88, 27.35], [-11.01, -8.72, 26.96], [-7.15, -4.18, 44.67], [-4.18, -0.59, 45.3], [-2.98, -2.53, 44.22], [-4.69, -4.55, 44.19], [-8.59, -2.54, 41.75], [-11.36, -12.59, 41.78], [-4.65, -1.15, 40.71], [-6.31, -3.14, 40.75], [-6.89, -3.84, 38.37], [-4.08, -0.45, 38.33], [-2.97, -2.5, 37.25], [-4.64, -4.49, 37.29], [-8.56, -2.5, 34.91], [-11.34, -12.57, 34.87], [-4.65, -1.15, 33.8], [-6.31, -3.14, 33.84], [-6.89, -3.84, 31.45], [-4.08, -0.45, 31.42], [-3.01, -2.56, 30.38], [-4.68, -4.51, 30.36], [-8.64, -2.41, 28.14], [-11.32, -12.43, 28.03], [-4.82, -1.2, 27.3], [-6.5, -3.0, 27.01], [-8.27, -12.26, 44.67], [-5.3, -8.67, 45.3], [-15.27, -10.6, 44.22], [-5.81, -12.63, 44.19], [-9.7, -10.61, 41.75], [-6.89, -7.2, 41.78], [-5.77, -9.23, 40.71], [-7.43, -11.22, 40.75], [-8.0, -11.92, 38.37], [-5.2, -8.53, 38.33], [-15.26, -10.57, 37.25], [-5.76, -12.57, 37.29], [-9.68, -10.57, 34.91], [-6.87, -7.18, 34.87], [-5.77, -9.23, 33.8], [-7.43, -11.22, 33.84], [-8.0, -11.92, 31.45], [-5.2, -8.53, 31.42], [-15.29, -10.64, 30.43], [-5.76, -12.6, 30.38], [-9.42, -10.76, 27.68], [-6.99, -7.11, 28.07], [-5.79, -9.24, 27.36], [-7.11, -11.29, 26.8], [-3.8, -6.87, 44.67], [-12.0, -3.29, 45.3], [-10.8, -5.22, 44.22], [-12.51, -7.24, 44.19], [-5.23, -5.23, 41.75], [-2.42, -1.82, 41.78], [-12.47, -3.84, 40.71], [-2.96, -5.84, 40.75], [-3.53, -6.54, 38.37], [-11.9, -3.15, 38.33], [-10.79, -5.19, 37.25], [-12.46, -7.18, 37.29], [-5.21, -5.19, 34.91], [-2.4, -1.8, 34.87], [-12.47, -3.84, 33.8], [-2.96, -5.84, 33.84], [-3.53, -6.54, 31.45], [-11.9, -3.15, 31.42], [-10.81, -5.21, 30.41], [-12.46, -7.18, 30.42], [-5.3, -5.08, 27.85], [-2.37, -1.86, 28.01], [-12.42, -3.98, 27.22], [-2.98, -5.78, 27.07]], "relaxed_positions_A": [[-8.14, -13.01, 6.54], [-6.52, -6.55, 6.96], [-10.51, -9.36, 7.38], [-7.48, -2.53, 7.48], [-8.56, -12.14, 7.98], [-9.42, -4.65, 7.57], [-11.01, -5.65, 8.04], [-8.36, -8.18, 7.96], [-7.51, -10.55, 8.03], [-10.48, -12.01, 8.22], [-5.9, -0.94, 8.47], [-8.27, -3.52, 8.7], [-6.51, -4.55, 9.05], [-5.62, -10.21, 8.77], [-10.22, -6.94, 9.1], [-8.04, -13.33, 9.29], [-9.66, -2.38, 9.4], [-6.69, -8.67, 9.71], [-9.87, -9.54, 9.97], [-7.22, -2.29, 10.2], [-8.7, -4.83, 10.49], [-6.36, -11.36, 10.59], [-10.94, -7.86, 10.88], [-10.39, -0.23, 10.81], [-8.59, -1.17, 10.91], [-11.0, -3.74, 11.24], [-6.33, -6.3, 11.33], [-9.1, -7.45, 11.52], [-8.13, -9.86, 11.69], [-5.78, -12.49, 11.92], [-7.6, -0.01, 12.01], [-8.23, -5.81, 11.99], [-9.18, -2.34, 12.25], [-5.77, -8.91, 12.36], [-9.95, -11.42, 12.62], [-7.16, -4.21, 12.94], [-9.6, -4.99, 13.05], [-6.81, -11.25, 13.37], [-10.99, -0.3, 13.63], [-7.58, -6.87, 13.74], [-8.53, -3.35, 13.97], [-9.16, -9.19, 14.0], [-10.98, -10.14, 14.04], [-8.58, -12.79, 14.32], [-7.62, -1.78, 14.5], [-10.42, -2.91, 14.63], [-5.78, -5.36, 14.81], [-8.19, -8.01, 15.1], [-6.37, -8.96, 15.13], [-5.74, -1.34, 15.16], [-10.38, -11.28, 15.39], [-8.19, -4.39, 15.5], [-9.61, -6.9, 15.76], [-6.81, -13.16, 16.09], [-9.95, -0.47, 16.19], [-7.15, -6.73, 16.51], [-8.56, -9.24, 16.77], [-6.38, -2.35, 16.88], [-11.02, -12.3, 17.12], [-10.39, -4.67, 17.14], [-8.57, -5.63, 17.18], [-10.97, -8.27, 17.47], [-6.34, -10.72, 17.64], [-9.13, -11.86, 17.77], [-8.18, -0.84, 17.95], [-5.78, -3.49, 18.24], [-7.6, -4.44, 18.27], [-8.23, -10.28, 18.3], [-9.18, -6.77, 18.53], [-5.77, -13.33, 18.64], [-9.95, -2.39, 18.9], [-7.16, -8.64, 19.23], [-9.6, -9.42, 19.33], [-6.81, -2.22, 19.65], [-10.96, -4.71, 19.97], [-7.57, -11.29, 20.0], [-8.54, -7.83, 20.3], [-9.15, -0.19, 20.33], [-10.98, -1.12, 20.36], [-8.61, -3.74, 20.61], [-7.65, -6.2, 20.74], [-10.4, -7.29, 21.01], [-5.74, -9.92, 21.01], [-8.18, -12.44, 21.32], [-6.4, -13.38, 21.41], [-5.79, -5.81, 21.33], [-10.44, -2.22, 21.75], [-8.08, -8.83, 21.79], [-9.61, -11.33, 22.01], [-6.83, -4.19, 22.27], [-9.97, -4.82, 22.63], [-7.2, -11.3, 22.86], [-8.72, -0.28, 23.19], [-6.42, -6.68, 23.16], [-11.03, -3.26, 23.57], [-10.34, -9.04, 23.3], [-8.66, -10.21, 23.51], [-10.95, -12.79, 23.81], [-6.43, -1.89, 23.84], [-9.25, -2.88, 24.37], [-8.12, -5.14, 24.33], [-5.97, -8.16, 24.18], [-7.61, -9.01, 24.62], [-8.06, -1.23, 24.6], [-9.48, -11.12, 24.78], [-5.64, -4.54, 24.71], [-9.76, -6.8, 25.05], [-12.73, -13.34, 25.41], [-13.72, -13.01, 6.54], [-12.1, -6.55, 6.96], [-4.93, -9.36, 7.38], [-1.9, -2.53, 7.48], [-14.15, -12.14, 7.98], [-3.83, -4.65, 7.57], [-5.42, -5.65, 8.04], [-13.95, -8.18, 7.96], [-13.1, -10.55, 8.03], [-16.06, -12.01, 8.22], [-11.49, -0.94, 8.47], [-2.68, -3.52, 8.7], [-12.09, -4.55, 9.05], [-11.2, -10.21, 8.77], [-4.63, -6.94, 9.1], [-13.62, -13.33, 9.29], [-4.07, -2.38, 9.4], [-12.28, -8.67, 9.71], [-4.28, -9.54, 9.97], [-1.63, -2.29, 10.2], [-3.12, -4.83, 10.49], [-11.95, -11.36, 10.59], [-5.36, -7.86, 10.88], [-4.81, -0.23, 10.81], [-3.0, -1.17, 10.91], [-5.41, -3.74, 11.24], [-11.91, -6.3, 11.33], [-3.51, -7.45, 11.52], [-13.72, -9.86, 11.69], [-11.37, -12.49, 11.92], [-2.01, -0.01, 12.01], [-2.65, -5.81, 11.99], [-3.59, -2.34, 12.25], [-11.36, -8.91, 12.36], [-15.53, -11.42, 12.62], [-12.74, -4.21, 12.94], [-4.02, -4.99, 13.05], [-12.4, -11.25, 13.37], [-5.4, -0.3, 13.63], [-13.17, -6.87, 13.74], [-2.95, -3.35, 13.97], [-14.75, -9.19, 14.0], [-5.39, -10.14, 14.04], [-14.16, -12.79, 14.32], [-2.04, -1.78, 14.5], [-4.83, -2.91, 14.63], [-11.37, -5.36, 14.81], [-13.77, -8.01, 15.1], [-11.96, -8.96, 15.13], [-11.33, -1.34, 15.16], [-4.79, -11.28, 15.39], [-2.61, -4.39, 15.5], [-4.02, -6.9, 15.76], [-12.39, -13.16, 16.09], [-4.36, -0.47, 16.19], [-12.74, -6.73, 16.51], [-14.15, -9.24, 16.77], [-11.97, -2.35, 16.88], [-5.43, -12.3, 17.12], [-4.8, -4.67, 17.14], [-2.99, -5.63, 17.18], [-5.39, -8.27, 17.47], [-11.93, -10.72, 17.64], [-14.72, -11.86, 17.77], [-2.6, -0.84, 17.95], [-11.37, -3.49, 18.24], [-2.01, -4.44, 18.27], [-13.81, -10.28, 18.3], [-3.59, -6.77, 18.53], [-11.36, -13.33, 18.64], [-4.36, -2.39, 18.9], [-12.74, -8.64, 19.23], [-4.02, -9.42, 19.33], [-1.23, -2.22, 19.65], [-5.39, -4.77, 19.85], [-13.19, -11.32, 20.05], [-14.11, -7.79, 20.28], [-3.59, -0.13, 20.22], [-5.39, -1.13, 20.33], [-2.97, -3.78, 20.57], [-13.18, -6.22, 20.84], [-4.85, -7.4, 20.9], [-11.4, -9.81, 21.08], [-13.77, -12.44, 21.41], [-11.99, -13.46, 21.48], [-11.33, -5.7, 21.51], [-4.73, -2.28, 21.62], [-13.74, -8.82, 21.78], [-15.17, -11.41, 22.12], [-12.39, -4.09, 22.38], [-4.35, -4.97, 22.34], [-12.71, -11.21, 22.84], [-3.15, -0.32, 22.86], [-11.96, -6.66, 23.32], [-5.41, -3.46, 23.32], [-4.77, -9.25, 23.27], [-14.05, -10.05, 23.59], [-5.34, -12.55, 23.95], [-0.75, -1.47, 24.09], [-3.49, -3.02, 24.0], [-2.73, -5.41, 24.15], [-11.14, -7.87, 24.46], [-12.99, -8.83, 24.54], [-2.67, -1.39, 24.25], [-14.7, -11.1, 24.91], [-11.84, -4.04, 24.99], [-5.14, -7.71, 25.68], [-3.64, -0.54, 25.5], [-10.5, -1.48, 44.69], [-13.12, -11.35, 45.33], [-11.91, -13.29, 44.25], [-8.04, -1.85, 44.21], [-6.35, -13.3, 41.77], [-14.71, -9.88, 41.8], [-13.58, -11.91, 40.73], [-9.66, -0.44, 40.77], [-10.23, -1.14, 38.39], [-13.01, -11.21, 38.35], [-11.91, -13.26, 37.28], [-7.99, -1.79, 37.32], [-6.32, -13.26, 34.93], [-14.69, -9.87, 34.9], [-13.58, -11.91, 33.82], [-9.66, -0.44, 33.86], [-10.23, -1.14, 31.48], [-13.01, -11.21, 31.44], [-11.88, -13.22, 30.39], [-7.98, -1.73, 30.48], [-6.34, -13.31, 28.02], [-14.66, -9.92, 28.09], [-13.72, -11.97, 26.92], [-9.74, -0.59, 26.69], [-11.62, -9.55, 44.69], [-8.65, -5.97, 45.33], [-7.44, -7.9, 44.25], [-9.15, -9.92, 44.21], [-13.05, -7.91, 41.77], [-10.24, -4.5, 41.8], [-9.11, -6.53, 40.73], [-10.78, -8.52, 40.77], [-11.35, -9.22, 38.39], [-8.54, -5.83, 38.35], [-7.44, -7.87, 37.28], [-9.1, -9.87, 37.32], [-13.03, -7.87, 34.93], [-10.22, -4.48, 34.9], [-9.11, -6.53, 33.82], [-10.78, -8.52, 33.86], [-11.35, -9.22, 31.48], [-8.54, -5.83, 31.44], [-7.5, -7.95, 30.46], [-9.12, -9.92, 30.26], [-13.18, -7.88, 28.07], [-10.12, -4.54, 28.05], [-9.39, -6.89, 27.36], [-11.03, -8.74, 26.94], [-7.15, -4.17, 44.69], [-4.18, -0.58, 45.33], [-2.97, -2.52, 44.25], [-4.69, -4.54, 44.21], [-8.58, -2.53, 41.77], [-11.35, -12.58, 41.8], [-4.64, -1.14, 40.73], [-6.31, -3.13, 40.77], [-6.88, -3.83, 38.39], [-4.07, -0.44, 38.35], [-2.97, -2.49, 37.28], [-4.63, -4.48, 37.32], [-8.56, -2.49, 34.93], [-11.33, -12.56, 34.9], [-4.64, -1.14, 33.82], [-6.31, -3.13, 33.86], [-6.88, -3.83, 31.48], [-4.07, -0.44, 31.44], [-3.01, -2.56, 30.42], [-4.68, -4.51, 30.35], [-8.64, -2.42, 28.15], [-11.34, -12.43, 28.05], [-4.82, -1.19, 27.32], [-6.52, -2.99, 26.98], [-8.26, -12.25, 44.69], [-5.3, -8.66, 45.33], [-15.26, -10.59, 44.25], [-5.8, -12.62, 44.21], [-9.7, -10.6, 41.77], [-6.89, -7.19, 41.8], [-5.76, -9.22, 40.73], [-7.43, -11.21, 40.77], [-8.0, -11.91, 38.39], [-5.19, -8.52, 38.35], [-15.26, -10.56, 37.28], [-5.75, -12.56, 37.32], [-9.67, -10.56, 34.93], [-6.87, -7.17, 34.9], [-5.76, -9.22, 33.82], [-7.43, -11.21, 33.86], [-8.0, -11.91, 31.48], [-5.19, -8.52, 31.44], [-15.28, -10.63, 30.45], [-5.75, -12.59, 30.4], [-9.43, -10.76, 27.7], [-7.0, -7.09, 28.08], [-5.79, -9.22, 27.37], [-7.11, -11.27, 26.79], [-3.8, -6.86, 44.69], [-12.0, -3.28, 45.33], [-10.8, -5.21, 44.25], [-12.51, -7.23, 44.21], [-5.23, -5.22, 41.77], [-2.42, -1.81, 41.8], [-12.46, -3.83, 40.73], [-2.96, -5.83, 40.77], [-3.53, -6.53, 38.39], [-11.89, -3.14, 38.35], [-10.79, -5.18, 37.28], [-12.45, -7.17, 37.32], [-5.2, -5.18, 34.93], [-2.4, -1.79, 34.9], [-12.46, -3.83, 33.82], [-2.96, -5.83, 33.86], [-3.53, -6.53, 31.48], [-11.89, -3.14, 31.44], [-10.8, -5.2, 30.44], [-12.45, -7.17, 30.43], [-5.31, -5.07, 27.85], [-2.37, -1.85, 28.03], [-12.41, -3.97, 27.24], [-2.97, -5.78, 27.06]], "largest_force_eV_per_A": 0.061}, "notes_on_the_results": {"warnings": ["SrNb₂O₆'s bare levels, and so the dipole, are those of its partly filled plane, and may be far from a real surface's. So may the line-up, where the crystals hardly bond.", "The joined cell has rearranged, moving an atom of O in SrNb₂O₆ by 2.5 Å, and another search could end elsewhere."]}, "run_times": ["structure search with the learned potential PET-MAD and D3 (336 atoms): 950 s on 16 vCPUs (Intel Xeon).", "r²SCAN+rVV10 potentials and edges of a bulk crystal in our DFT code, 2 runs (4 to 36 atoms): 5 to 17 s each on 16 vCPUs (AMD EPYC, Intel Xeon).", "HSE06 band edges of a bulk crystal in our DFT code (36 atoms): 12 s on 60 vCPUs (AMD EPYC).", "HSE06 band edges of a bulk crystal in our DFT code (4 atoms): 23 s on 16 vCPUs (Intel Xeon).", "r²SCAN+rVV10 relaxation of a slab in our DFT code (336 atoms): 1,138 s on 60 vCPUs (Intel Xeon).", "r²SCAN+rVV10 single point of a slab in our DFT code (336 atoms): 282 s on 60 vCPUs (Intel Xeon).", "r²SCAN+rVV10 relaxation of a slab in our DFT code, 2 runs (120 to 216 atoms): 87 to 326 s each on 16 vCPUs (AMD EPYC).", "r²SCAN+rVV10 single point of a slab in our DFT code, 2 runs (120 to 216 atoms): 72 to 212 s each on 16 vCPUs (AMD EPYC)."]}